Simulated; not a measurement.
{"series": "Ordered monolayers: R = octadecyl; bare Al(111); 3.63 molecules per nm²", "what_changes": "the head", "about": "These values are gathered from the members' own records, and the series may have further members that aren't given here. A pair of members is compared in the methods that have both. The methods disagree on it if two put it in opposite orders, each by more than any stated margin, and it's otherwise too close to tell if one is within that margin. Signs are counted likewise. A percentage is null where the mean size is within the margin. Agreement between methods doesn't show that they're right.", "quantities": [{"quantity": "the energy of the equation, per molecule, in eV", "methods_and_checks": ["Plane-wave PAW DFT in VASP 6.6.1, at 0 K with no vibrations. rev-vdW-DF2 relaxed the structures, and r²SCAN+rVV10, optB88-vdW and BEEF-vdW are single points on those. This slab is thin: in single points with six more planes, three layers bound 0.05 to 0.14 eV (3 to 4%) more weakly, and their changes of work function were up to 0.1 eV (8%) more negative. These calculations missed our marks against measured monolayers, as their changes of work function are off by 69 to 87%, mostly too negative, and their energies are unchecked. A second, harder search of 55 random layers found a packing over 0.1 eV lower for 3 of them, by up to 0.3 eV (16%). It moved their changes of work function, which depend strongly on the packing, by about 0.14 eV (12%) on average, and by up to 1.6 eV."], "members": [{"member": "R–COOH → RCOO* + ½ H₂", "rev-vdW-DF2": -3.19, "r²SCAN+rVV10": -3.17, "optB88-vdW": -3.92, "BEEF-vdW": -2.9}, {"member": "R–C≡CH → RCC* + ½ H₂", "rev-vdW-DF2": -2.0, "r²SCAN+rVV10": -1.97, "optB88-vdW": -2.63, "BEEF-vdW": -1.66}, {"member": "R–NH₂ → RNH₂*", "rev-vdW-DF2": -2.19, "r²SCAN+rVV10": -2.17, "optB88-vdW": -2.78, "BEEF-vdW": -1.77}, {"member": "R–OH → RO* + ½ H₂", "rev-vdW-DF2": -2.62, "r²SCAN+rVV10": -2.57, "optB88-vdW": -3.28, "BEEF-vdW": -2.28}, {"member": "R–PO(OH)₂ → RPO₃* + H₂", "rev-vdW-DF2": -4.64, "r²SCAN+rVV10": -4.72, "optB88-vdW": -5.44, "BEEF-vdW": -4.32}, {"member": "R–PO(OH)₂ → RPO₃H* + ½ H₂", "rev-vdW-DF2": -3.96, "r²SCAN+rVV10": -3.95, "optB88-vdW": -4.75, "BEEF-vdW": -3.35}, {"member": "R–SH → RS* + ½ H₂", "rev-vdW-DF2": -2.72, "r²SCAN+rVV10": -2.66, "optB88-vdW": -3.33, "BEEF-vdW": -2.35}, {"member": "R–SO₃H → RSO₃* + ½ H₂", "rev-vdW-DF2": -3.62, "r²SCAN+rVV10": -3.59, "optB88-vdW": -4.38, "BEEF-vdW": -3.28}], "agreement": {"margin": 0.1, "all methods": {"on_each_member's_sign": {"agree": 8, "disagree": 0}, "on_each_pair's_order": {"agree": 26, "disagree": 0, "too_close_to_tell": 2}}, "r²SCAN+rVV10 against rev-vdW-DF2": {"on_each_member's_sign": {"agree": 8, "disagree": 0}, "on_each_pair's_order": {"agree": 27, "disagree": 0, "too_close_to_tell": 1}, "mean_difference": 0.0175, "mean_absolute_difference_as_percent_of_the_mean_size": 1.2, "mean_absolute_difference_in_changes_between_members_as_percent_of_their_mean_size": 4.0}, "optB88-vdW against rev-vdW-DF2": {"on_each_member's_sign": {"agree": 8, "disagree": 0}, "on_each_pair's_order": {"agree": 27, "disagree": 0, "too_close_to_tell": 1}, "mean_difference": -0.696, "mean_absolute_difference_as_percent_of_the_mean_size": 22.3, "mean_absolute_difference_in_changes_between_members_as_percent_of_their_mean_size": 9.2}, "BEEF-vdW against rev-vdW-DF2": {"on_each_member's_sign": {"agree": 8, "disagree": 0}, "on_each_pair's_order": {"agree": 26, "disagree": 0, "too_close_to_tell": 2}, "mean_difference": 0.379, "mean_absolute_difference_as_percent_of_the_mean_size": 12.1, "mean_absolute_difference_in_changes_between_members_as_percent_of_their_mean_size": 9.2}}}, {"quantity": "the change of work function, in eV", "methods_and_checks": ["Plane-wave PAW DFT in VASP 6.6.1, at 0 K with no vibrations. rev-vdW-DF2 relaxed the structures, and r²SCAN+rVV10, optB88-vdW and BEEF-vdW are single points on those. This slab is thin: in single points with six more planes, three layers bound 0.05 to 0.14 eV (3 to 4%) more weakly, and their changes of work function were up to 0.1 eV (8%) more negative. These calculations missed our marks against measured monolayers, as their changes of work function are off by 69 to 87%, mostly too negative, and their energies are unchecked. A second, harder search of 55 random layers found a packing over 0.1 eV lower for 3 of them, by up to 0.3 eV (16%). It moved their changes of work function, which depend strongly on the packing, by about 0.14 eV (12%) on average, and by up to 1.6 eV."], "members": [{"member": "R–COOH → RCOO* + ½ H₂", "rev-vdW-DF2": -1.68, "r²SCAN+rVV10": -1.79, "optB88-vdW": -1.64, "BEEF-vdW": -1.6}, {"member": "R–C≡CH → RCC* + ½ H₂", "rev-vdW-DF2": -1.22, "r²SCAN+rVV10": -1.31, "optB88-vdW": -1.16, "BEEF-vdW": -1.15}, {"member": "R–NH₂ → RNH₂*", "rev-vdW-DF2": -2.37, "r²SCAN+rVV10": -2.5, "optB88-vdW": -2.37, "BEEF-vdW": -2.41}, {"member": "R–OH → RO* + ½ H₂", "rev-vdW-DF2": -1.45, "r²SCAN+rVV10": -1.54, "optB88-vdW": -1.43, "BEEF-vdW": -1.41}, {"member": "R–PO(OH)₂ → RPO₃* + H₂", "rev-vdW-DF2": -1.17, "r²SCAN+rVV10": -1.23, "optB88-vdW": -1.1, "BEEF-vdW": -1.04}, {"member": "R–PO(OH)₂ → RPO₃H* + ½ H₂", "rev-vdW-DF2": -1.68, "r²SCAN+rVV10": -1.77, "optB88-vdW": -1.65, "BEEF-vdW": -1.61}, {"member": "R–SH → RS* + ½ H₂", "rev-vdW-DF2": -0.87, "r²SCAN+rVV10": -0.94, "optB88-vdW": -0.82, "BEEF-vdW": -0.79}, {"member": "R–SO₃H → RSO₃* + ½ H₂", "rev-vdW-DF2": -0.28, "r²SCAN+rVV10": -0.35, "optB88-vdW": -0.24, "BEEF-vdW": -0.2}], "agreement": {"margin": 0.3, "all methods": {"on_each_member's_sign": {"agree": 7, "disagree": 0, "too_close_to_tell": 1}, "on_each_pair's_order": {"agree": 21, "disagree": 0, "too_close_to_tell": 7}}, "r²SCAN+rVV10 against rev-vdW-DF2": {"on_each_member's_sign": {"agree": 7, "disagree": 0, "too_close_to_tell": 1}, "on_each_pair's_order": {"agree": 21, "disagree": 0, "too_close_to_tell": 7}, "mean_difference": -0.0888, "mean_absolute_difference_as_percent_of_the_mean_size": 6.6, "mean_absolute_difference_in_changes_between_members_as_percent_of_their_mean_size": 3.7}, "optB88-vdW against rev-vdW-DF2": {"on_each_member's_sign": {"agree": 7, "disagree": 0, "too_close_to_tell": 1}, "on_each_pair's_order": {"agree": 21, "disagree": 0, "too_close_to_tell": 7}, "mean_difference": 0.0388, "mean_absolute_difference_as_percent_of_the_mean_size": 2.9, "mean_absolute_difference_in_changes_between_members_as_percent_of_their_mean_size": 3.7}, "BEEF-vdW against rev-vdW-DF2": {"on_each_member's_sign": {"agree": 7, "disagree": 0, "too_close_to_tell": 1}, "on_each_pair's_order": {"agree": 21, "disagree": 0, "too_close_to_tell": 7}, "mean_difference": 0.0637, "mean_absolute_difference_as_percent_of_the_mean_size": 5.5, "mean_absolute_difference_in_changes_between_members_as_percent_of_their_mean_size": 7.0}}}]}